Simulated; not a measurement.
{"series": "Adsorption of the compounds MCl4 on GaN(0001), with NH₂ on three in four of the top Ga atoms and NH₃ on the rest", "what_changes": "the central atom M", "about": "These values are gathered from the members' own records, and the series may have further members that aren't given here. A pair of members is compared in the methods that have both. The methods disagree on it if two put it in opposite orders, each by more than any stated margin, and it's otherwise too close to tell if one is within that margin. Signs are counted likewise. A percentage is null where the mean size is within the margin. Agreement between methods doesn't show that they're right.", "quantities": [{"quantity": "adsorption energy, in eV", "methods_and_checks": ["Plane-wave PAW DFT, with one adsorbate in a periodic slab's cell. A learned potential proposed the poses, r²SCAN+rVV10 relaxed the best, and the other functionals took its lowest structure, which they relaxed again on metals and left as it was elsewhere, so another form may be lower in them. Each value is for the lowest structure found in which the adsorbate stays whole, counted from the clean slab and the free adsorbate, and is negative for binding. A member that reacted in every start, or in effect in its lowest structure, is missing. Reactions weren't searched for and no barrier was calculated, so a member with no remark on a lower product may be only metastable too. Members can also differ in their cell, as each one's coverage shows, and unlike surfaces in their slab's thickness and in how fully they're ended."], "members": [{"member": "SiCl4", "note": "1.0 per nm²; no bond to the surface; the search also met a lower product of a reaction, at -1.59 eV in r²SCAN+rVV10; its class is unchecked against measurements", "r²SCAN+rVV10": -0.41, "rev-vdW-DF2": -0.34, "RPBE-D3": -0.37, "HSE06-D3": -0.47, "ωB97M-V": -0.45}, {"member": "TiCl4", "note": "1.0 per nm²; Ti bonded to the surface's N at 2.21 Å, hydrogen-bonded; its class is unchecked against measurements", "r²SCAN+rVV10": -0.63, "rev-vdW-DF2": -0.36, "RPBE-D3": -0.52, "HSE06-D3": -0.89, "ωB97M-V": -0.66}, {"member": "ZrCl4", "note": "1.0 per nm²; Zr bonded to the surface's N at 2.32 Å, hydrogen-bonded; its class is unchecked against measurements", "r²SCAN+rVV10": -1.69, "rev-vdW-DF2": -1.33, "RPBE-D3": -1.39, "HSE06-D3": -1.97, "ωB97M-V": -1.83}, {"member": "HfCl4", "note": "1.0 per nm²; Hf bonded to the surface's N at 2.29 Å, hydrogen-bonded; its class is unchecked against measurements", "r²SCAN+rVV10": -1.66, "rev-vdW-DF2": -1.3, "RPBE-D3": -1.31, "HSE06-D3": -1.95, "ωB97M-V": -1.82}], "agreement": {"margin": 0.05, "all methods": {"on_each_member's_sign": {"agree": 4, "disagree": 0}, "on_each_pair's_order": {"agree": 4, "disagree": 0, "too_close_to_tell": 2}}, "rev-vdW-DF2 against r²SCAN+rVV10": {"on_each_member's_sign": {"agree": 4, "disagree": 0}, "on_each_pair's_order": {"agree": 4, "disagree": 0, "too_close_to_tell": 2}, "mean_difference": 0.265, "mean_absolute_difference_as_percent_of_the_mean_size": 24.1, "mean_absolute_difference_in_changes_between_members_as_percent_of_their_mean_size": 19.7}, "RPBE-D3 against r²SCAN+rVV10": {"on_each_member's_sign": {"agree": 4, "disagree": 0}, "on_each_pair's_order": {"agree": 5, "disagree": 0, "too_close_to_tell": 1}, "mean_difference": 0.2, "mean_absolute_difference_as_percent_of_the_mean_size": 18.2, "mean_absolute_difference_in_changes_between_members_as_percent_of_their_mean_size": 23.0}, "HSE06-D3 against r²SCAN+rVV10": {"on_each_member's_sign": {"agree": 4, "disagree": 0}, "on_each_pair's_order": {"agree": 5, "disagree": 0, "too_close_to_tell": 1}, "mean_difference": -0.223, "mean_absolute_difference_as_percent_of_the_mean_size": 20.3, "mean_absolute_difference_in_changes_between_members_as_percent_of_their_mean_size": 14.6}, "ωB97M-V against r²SCAN+rVV10": {"on_each_member's_sign": {"agree": 4, "disagree": 0}, "on_each_pair's_order": {"agree": 5, "disagree": 0, "too_close_to_tell": 1}, "mean_difference": -0.0925, "mean_absolute_difference_as_percent_of_the_mean_size": 8.4, "mean_absolute_difference_in_changes_between_members_as_percent_of_their_mean_size": 10.1}}}]}